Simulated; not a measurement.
{"series": "added HX (1.5 per nm², or 1/4 for each (1×1) cell of the unreconstructed face), on bare wurtzite ZnO(10-10)", "what_changes": "the halogen X", "about": "These values are gathered from the members' own records, and the series may have further members that aren't given here. A pair of members is compared in the methods that have both. The methods disagree on it if two put it in opposite orders, each by more than any stated margin, and it's otherwise too close to tell if one is within that margin. Signs are counted likewise. A percentage is null where the mean size is within the margin. Agreement between methods doesn't show that they're right.", "quantities": [{"quantity": "the mean energy of HX(g) → HX(surface, split or whole), in eV", "methods_and_checks": ["r²SCAN+rVV10, on the lowest structures that a search on learned potentials and DFT's relaxations found. A mean or a change counts from the starting surface. RPBE, rev-vdW-DF2 and HSE06 are single points on the r²SCAN+rVV10 structures and lattice, and of those only rev-vdW-DF2 has dispersion. The cell keeps the untreated lattice, so a modified layer can be strained. Energies have no zero-point, thermal or spin–orbit terms, and none is a barrier. These values haven't been checked against measurements."], "members": [{"member": "F", "note": "The added atoms lie on the surface, and break none of its back bonds. Still whole: 0 of the 2 HF.", "r²SCAN+rVV10": -1.75, "RPBE": -1.3, "rev-vdW-DF2": -1.58, "HSE06": -1.61}, {"member": "Cl", "note": "The added atoms lie on the surface, and break none of its back bonds. Still whole: 0 of the 2 HCl.", "r²SCAN+rVV10": -2.34, "RPBE": -1.78, "rev-vdW-DF2": -2.12, "HSE06": -2.18}, {"member": "Br", "note": "The added atoms lie on the surface, and break none of its back bonds. Still whole: 0 of the 2 HBr.", "r²SCAN+rVV10": -2.56, "RPBE": -1.93, "rev-vdW-DF2": -2.31, "HSE06": -2.34}], "agreement": {"margin": 0.03, "all methods": {"on_each_member's_sign": {"agree": 3, "disagree": 0}, "on_each_pair's_order": {"agree": 3, "disagree": 0}}, "RPBE against r²SCAN+rVV10": {"on_each_member's_sign": {"agree": 3, "disagree": 0}, "on_each_pair's_order": {"agree": 3, "disagree": 0}, "mean_difference": 0.547, "mean_absolute_difference_as_percent_of_the_mean_size": 24.7, "mean_absolute_difference_in_changes_between_members_as_percent_of_their_mean_size": 22.2}, "rev-vdW-DF2 against r²SCAN+rVV10": {"on_each_member's_sign": {"agree": 3, "disagree": 0}, "on_each_pair's_order": {"agree": 3, "disagree": 0}, "mean_difference": 0.213, "mean_absolute_difference_as_percent_of_the_mean_size": 9.6, "mean_absolute_difference_in_changes_between_members_as_percent_of_their_mean_size": 9.9}, "HSE06 against r²SCAN+rVV10": {"on_each_member's_sign": {"agree": 3, "disagree": 0}, "on_each_pair's_order": {"agree": 3, "disagree": 0}, "mean_difference": 0.173, "mean_absolute_difference_as_percent_of_the_mean_size": 7.8, "mean_absolute_difference_in_changes_between_members_as_percent_of_their_mean_size": 9.9}}}, {"quantity": "the rise of the vacuum level over the slab's inside, in eV", "methods_and_checks": ["r²SCAN+rVV10, on the lowest structures that a search on learned potentials and DFT's relaxations found. A mean or a change counts from the starting surface. RPBE, rev-vdW-DF2 and HSE06 are single points on the r²SCAN+rVV10 structures and lattice, and of those only rev-vdW-DF2 has dispersion. The cell keeps the untreated lattice, so a modified layer can be strained. Energies have no zero-point, thermal or spin–orbit terms, and none is a barrier. These values haven't been checked against measurements."], "members": [{"member": "F", "r²SCAN+rVV10": 0.58, "RPBE": 0.59, "rev-vdW-DF2": 0.56, "HSE06": 0.63}, {"member": "Cl", "r²SCAN+rVV10": 0.82, "RPBE": 0.84, "rev-vdW-DF2": 0.77, "HSE06": 0.89}, {"member": "Br", "r²SCAN+rVV10": 0.18, "RPBE": 0.21, "rev-vdW-DF2": 0.13, "HSE06": 0.24}], "agreement": {"margin": 0.03, "all methods": {"on_each_member's_sign": {"agree": 3, "disagree": 0}, "on_each_pair's_order": {"agree": 3, "disagree": 0}}, "RPBE against r²SCAN+rVV10": {"on_each_member's_sign": {"agree": 3, "disagree": 0}, "on_each_pair's_order": {"agree": 3, "disagree": 0}, "mean_difference": 0.02, "mean_absolute_difference_as_percent_of_the_mean_size": 3.8, "mean_absolute_difference_in_changes_between_members_as_percent_of_their_mean_size": 3.1}, "rev-vdW-DF2 against r²SCAN+rVV10": {"on_each_member's_sign": {"agree": 3, "disagree": 0}, "on_each_pair's_order": {"agree": 3, "disagree": 0}, "mean_difference": -0.04, "mean_absolute_difference_as_percent_of_the_mean_size": 7.6, "mean_absolute_difference_in_changes_between_members_as_percent_of_their_mean_size": 4.7}, "HSE06 against r²SCAN+rVV10": {"on_each_member's_sign": {"agree": 3, "disagree": 0}, "on_each_pair's_order": {"agree": 3, "disagree": 0}, "mean_difference": 0.06, "mean_absolute_difference_as_percent_of_the_mean_size": 11.4, "mean_absolute_difference_in_changes_between_members_as_percent_of_their_mean_size": 3.1}}}, {"quantity": "the energy to take off ZnX₂(g), in eV", "methods_and_checks": ["r²SCAN+rVV10. Each value is one local removal from the lowest structure that a search found, with ligands from within 5 Å. What stays behind was only relaxed, so a value is an upper bound, and can jump by several eV between members with the atom that was within reach and how well its hole heals. All the methods share those structures, so their agreement doesn't make such a jump a trend in etching. None has been checked against a measurement. RPBE, rev-vdW-DF2 and HSE06 are single points on the r²SCAN+rVV10 structures and lattice, and of those only rev-vdW-DF2 has dispersion. The cell keeps the untreated lattice, so a modified layer can be strained. Energies have no zero-point, thermal or spin–orbit terms, and none is a barrier."], "members": [{"member": "F", "note": "Bonds cut: 3 Zn–O and 1 Zn–F. It had 1 of its 2 ligands, and took 1 from other atoms.", "r²SCAN+rVV10": 3.83, "RPBE": 2.26, "rev-vdW-DF2": 3.26, "HSE06": 3.24}, {"member": "Cl", "note": "Bonds cut: 3 Zn–O and 1 Zn–Cl. It had 1 of its 2 ligands, and took 1 from other atoms.", "r²SCAN+rVV10": 3.69, "RPBE": 2.01, "rev-vdW-DF2": 3.13, "HSE06": 2.96}, {"member": "Br", "note": "Bonds cut: 4 Zn–O and 4 Zn–Br. It had none of its 2 ligands, and took 2 from other atoms. With the rest in its lowest known form it would be 3.79 eV in r²SCAN+rVV10.", "r²SCAN+rVV10": 4.56, "RPBE": 2.67, "rev-vdW-DF2": 3.91, "HSE06": 3.72}], "agreement": {"margin": 0.03, "all methods": {"on_each_member's_sign": {"agree": 3, "disagree": 0}, "on_each_pair's_order": {"agree": 3, "disagree": 0}}, "RPBE against r²SCAN+rVV10": {"on_each_member's_sign": {"agree": 3, "disagree": 0}, "on_each_pair's_order": {"agree": 3, "disagree": 0}, "mean_difference": -1.71, "mean_absolute_difference_as_percent_of_the_mean_size": 42.5, "mean_absolute_difference_in_changes_between_members_as_percent_of_their_mean_size": 36.8}, "rev-vdW-DF2 against r²SCAN+rVV10": {"on_each_member's_sign": {"agree": 3, "disagree": 0}, "on_each_pair's_order": {"agree": 3, "disagree": 0}, "mean_difference": -0.593, "mean_absolute_difference_as_percent_of_the_mean_size": 14.7, "mean_absolute_difference_in_changes_between_members_as_percent_of_their_mean_size": 10.3}, "HSE06 against r²SCAN+rVV10": {"on_each_member's_sign": {"agree": 3, "disagree": 0}, "on_each_pair's_order": {"agree": 3, "disagree": 0}, "mean_difference": -0.72, "mean_absolute_difference_as_percent_of_the_mean_size": 17.9, "mean_absolute_difference_in_changes_between_members_as_percent_of_their_mean_size": 28.7}}}, {"quantity": "the energy to take off H₂O(g), in eV", "methods_and_checks": ["r²SCAN+rVV10. Each value is one local removal from the lowest structure that a search found, with ligands from within 5 Å. What stays behind was only relaxed, so a value is an upper bound, and can jump by several eV between members with the atom that was within reach and how well its hole heals. All the methods share those structures, so their agreement doesn't make such a jump a trend in etching. None has been checked against a measurement. RPBE, rev-vdW-DF2 and HSE06 are single points on the r²SCAN+rVV10 structures and lattice, and of those only rev-vdW-DF2 has dispersion. The cell keeps the untreated lattice, so a modified layer can be strained. Energies have no zero-point, thermal or spin–orbit terms, and none is a barrier."], "members": [{"member": "F", "note": "Bonds cut: 3 Zn–O and 1 O–H. It had 1 of its 2 ligands, and took 1 from other atoms. With the rest in its lowest known form it would be 1.80 eV in r²SCAN+rVV10.", "r²SCAN+rVV10": 2.11, "RPBE": 1.42, "rev-vdW-DF2": 1.95, "HSE06": 1.88}, {"member": "Cl", "note": "Bonds cut: 3 Zn–O and 1 O–H. It had 1 of its 2 ligands, and took 1 from other atoms.", "r²SCAN+rVV10": 2.15, "RPBE": 1.71, "rev-vdW-DF2": 1.99, "HSE06": 2.07}, {"member": "Br", "note": "Bonds cut: 4 Zn–O and 2 O–H. It had none of its 2 ligands, and took 2 from other atoms. With the rest in its lowest known form it would be 2.33 eV in r²SCAN+rVV10.", "r²SCAN+rVV10": 3.82, "RPBE": 2.85, "rev-vdW-DF2": 3.41, "HSE06": 3.52}], "agreement": {"margin": 0.03, "all methods": {"on_each_member's_sign": {"agree": 3, "disagree": 0}, "on_each_pair's_order": {"agree": 3, "disagree": 0}}, "RPBE against r²SCAN+rVV10": {"on_each_member's_sign": {"agree": 3, "disagree": 0}, "on_each_pair's_order": {"agree": 3, "disagree": 0}, "mean_difference": -0.7, "mean_absolute_difference_as_percent_of_the_mean_size": 26.0, "mean_absolute_difference_in_changes_between_members_as_percent_of_their_mean_size": 31.0}, "rev-vdW-DF2 against r²SCAN+rVV10": {"on_each_member's_sign": {"agree": 3, "disagree": 0}, "on_each_pair's_order": {"agree": 3, "disagree": 0}, "mean_difference": -0.243, "mean_absolute_difference_as_percent_of_the_mean_size": 9.0, "mean_absolute_difference_in_changes_between_members_as_percent_of_their_mean_size": 14.6}, "HSE06 against r²SCAN+rVV10": {"on_each_member's_sign": {"agree": 3, "disagree": 0}, "on_each_pair's_order": {"agree": 3, "disagree": 0}, "mean_difference": -0.203, "mean_absolute_difference_as_percent_of_the_mean_size": 7.5, "mean_absolute_difference_in_changes_between_members_as_percent_of_their_mean_size": 12.9}}}]}